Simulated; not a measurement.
{"subject": "The ideal tensile strength of the Σ9 (221)[1-10] symmetric tilt boundary of Cu (fcc), with Sb in place of Cu", "series": ["Tensile strength of the Σ9 (221)[1-10] symmetric tilt boundary of Cu (fcc) with guests, at 2.6 atoms per nm²", "Tensile strength of grain boundaries of Cu (fcc) with Sb"], "method": "Plane-wave PAW DFT in VASP 6.6.1 (our patched build, which its runs name), at 0 K, without vibrations or spin–orbit coupling. A periodic bicrystal is stretched along its boundaries' normal, with its width held at the bulk's and no shear strain, and its atoms are relaxed at each step. The strength is the highest normal stress on that path. r²SCAN, PBEsol and RPBE each have a path of their own, on their own lattice and with their own random shaking. The cell is too small for a crack or a dislocation to start locally, so this is an ideal strength, far above a real one. The cell has 80 sites, is 5.1 Å across at its narrowest, and has two equivalent boundaries about 12 Å apart. Their starting form was proposed by a search on potentials, relaxed by DFT in our DFT code, and scaled to VASP's lattice. Strains count from that clean cell's height. Each boundary has one Sb atom for every 0.39 nm², started at the site that was lowest for it in a wider cell, though another may be lower at this coverage. Whether so much would gather there isn't tested. A large guest's path starts compressed, and that of a small one on a site may start stretched. The clean boundary is pulled in the same cell, which may be wider than its smallest repeat, and so weaker. The steps are of 3% strain, until the stress has fallen by a fifth, or for three steps after its highest. A bicrystal goes on past such a fall while it has slid more than it has opened, and for up to six steps after its highest while its stress is rising again. Two more, of 1.5% and 0.75%, then start from the highest point so far, and from any earlier peak that it fell a fifth from. Each step's start is shaken by 0.02 Å, and relaxed without symmetry, by an optimiser of ours, to 0.008 eV/Å, or until its stress is 30% under the highest. So a stress that is marked as not fully relaxed shows only where we stopped, and might have fallen to nothing. No test for saddles follows, and the highest point usually lies slightly past an instability. The datasets are Cu and Sb, the cutoff is 450 eV, and the Gaussian smearing is 0.15 eV. The bicrystal's mesh is 6×4×1. Stresses are corrected for the basis's own (Pulay) stress, which was found from the bulk's energies, and is +0.9 GPa in r²SCAN. The k-points that are listed for the lattice's runs are counted before the crystal's symmetry reduced them. The paths have no spin.", "known_errors": "In our tests, other shaking and a finer k-mesh changed 15 strengths of six boundaries by a median 2%, but one by over 10% (Cu with Bi), and moved Cu's stresses before the peak by up to 9% of its strength, and Al's by about 5%. Merely rerunning an Ir boundary that rearranges changed its strength by up to 12%. Doubling the cell's narrow side lowered the strength of Mo's Σ5 (310) by 11%, and made the Σ3 (111) of Mo and W give way sooner too, but didn't change that of NiAl's Σ5 (310). A second code, our DFT code, with the unstretched cell's height and shear relaxed, gave seven r²SCAN strengths from 5% lower to 0.5% higher. ", "lab_check": "This sort passed its lab check, of the sign of a guest's effect in metals, but with no margin. By the median of two or three boundaries, r²SCAN had the right sign for 36 of 37 pairs of guest and metal that mechanical tests find embrittled, and for 4 of 6 that they find strengthened. Three of those six changes are within 2% of zero, and it wrongly has Th weaken Ir by about 30%. Two more pairs had too few values. Most of the measurements are loose, and the strengths' sizes are unchecked.", "the_clean_boundary": {"strain_percent_and_stress_GPa": {"r²SCAN": [[0.0, -0.2], [3.0, 5.7], [6.0, 10.1], [9.0, 13.5], [10.5, 14.8], [11.25, 15.4], [12.0, 12.2], [15.0, 13.1], [18.0, 12.0, "not fully relaxed"]], "PBEsol": [[0.0, 0.0], [3.0, 6.1], [6.0, 10.5], [9.0, 14.0], [12.0, 16.6], [12.75, 12.5], [13.5, 12.8], [15.0, 13.8], [18.0, 12.2], [21.0, 11.0, "not fully relaxed"]], "RPBE": [[0.0, -0.2], [3.0, 4.2], [6.0, 7.5], [9.0, 10.1], [12.0, 11.9], [12.75, 8.9], [13.5, 9.0], [15.0, 9.7], [18.0, 8.2, "not fully relaxed"], [21.0, 8.1, "not fully relaxed"]]}, "strength_GPa": {"r²SCAN": 15.4, "PBEsol": 16.6, "RPBE": 11.9}, "r²SCAN_at_the_highest_stress": {"mean_sideways_stress_GPa": 8.6, "shear_stress_on_the_plane_GPa": 0.0}, "r²SCAN_structures": {"most_stretched_bond": {"atoms": "Cu–Cu", "length_A": {"at_0_percent": 2.45, "at_the_highest_stress": 2.84}, "its_nearer_atom_from_a_boundary_A": 0.5}, "roomiest_hole": {"at_0_percent": {"radius_to_the_nearest_nucleus_A": 1.9, "that_atom's_first_distance_from_a_boundary_A": 1}, "at_the_highest_stress": {"radius_to_the_nearest_nucleus_A": 2.2, "that_atom's_first_distance_from_a_boundary_A": 1}, "at_18_percent_not_fully_relaxed": {"radius_to_the_nearest_nucleus_A": 2.8, "that_atom's_first_distance_from_a_boundary_A": 1}}, "largest_sideways_slip_between_neighbours_A": {"at_the_highest_stress": 0.1, "at_18_percent_not_fully_relaxed": 1.9}}}, "the_boundary_with_Sb": {"strain_percent_and_stress_GPa": {"r²SCAN": [[0.0, -4.6], [3.0, 1.8], [6.0, 6.3], [9.0, 9.4], [12.0, 11.9], [13.5, 12.8], [14.25, 12.9], [15.0, 10.5, "not fully relaxed"], [18.0, 8.3, "not fully relaxed"], [21.0, 7.4, "not fully relaxed"]], "PBEsol": [[0.0, -4.4], [3.0, 2.1], [6.0, 6.8], [9.0, 10.2], [12.0, 12.8], [15.0, 14.6], [16.5, 14.7], [17.25, 13.8], [18.0, 12.8], [21.0, 14.3], [24.0, 9.2, "not fully relaxed"]], "RPBE": [[0.0, -3.5], [3.0, 1.4], [6.0, 4.9], [9.0, 7.3], [12.0, 9.2], [15.0, 10.1], [15.75, 8.0], [16.5, 8.4], [18.0, 9.1], [21.0, 6.8, "not fully relaxed"]]}, "strength_GPa": {"r²SCAN": 12.9, "PBEsol": 14.7, "RPBE": 10.1}, "r²SCAN_at_the_highest_stress": {"mean_sideways_stress_GPa": 8.0, "shear_stress_on_the_plane_GPa": 0.0}, "r²SCAN_structures": {"most_stretched_bond": {"atoms": "Cu–Cu", "length_A": {"at_0_percent": 2.57, "at_the_highest_stress": 3.69}, "its_nearer_atom_from_a_boundary_A": 0.7}, "roomiest_hole": {"at_0_percent": {"radius_to_the_nearest_nucleus_A": 2.0, "that_atom's_first_distance_from_a_boundary_A": 1}, "at_the_highest_stress": {"radius_to_the_nearest_nucleus_A": 2.2, "that_atom's_first_distance_from_a_boundary_A": 1}, "at_21_percent_not_fully_relaxed": {"radius_to_the_nearest_nucleus_A": 3.7, "that_atom's_first_distance_from_a_boundary_A": 2}}, "largest_sideways_slip_between_neighbours_A": {"at_the_highest_stress": 0.4, "at_21_percent_not_fully_relaxed": 2.6}}}, "result": {"strength_GPa": {"r²SCAN": 12.9, "PBEsol": 14.7, "RPBE": 10.1}, "change_from_the_clean_boundary_percent": {"r²SCAN": -15.8, "PBEsol": -11.7, "RPBE": -14.8}, "agreement": "The methods span 31% of the highest strength. In r²SCAN, PBEsol and RPBE it's weaker than the clean boundary."}, "structure": {"about": "The bicrystal at its highest stress, relaxed in r²SCAN, in Cartesian Å. Its boundaries began near 0.5 and 0.0 of its height.", "cell": [[5.067, 0.0, 0.0], [2.533, 7.6, 0.0], [0.0, 0.0, 27.871]], "atoms": ["Cu 5.07 0.72 0.66", "Cu 1.27 2.81 1.55", "Cu 5.07 4.90 2.30", "Cu 6.34 7.10 2.78", "Cu 5.08 1.60 3.41", "Cu 6.34 3.70 4.15", "Cu 5.08 5.85 4.72", "Cu 1.27 0.38 5.34", "Cu 5.08 2.48 6.03", "Cu 6.34 4.62 6.65", "Cu 5.08 6.76 7.27", "Cu 1.28 1.29 7.90", "Cu 5.08 3.40 8.59", "Cu 6.35 5.52 9.14", "Cu 5.08 7.68 9.78", "Cu 1.28 2.17 10.53", "Cu 5.08 4.28 11.15", "Cu 5.09 0.97 12.39", "Cu 1.28 3.06 13.27", "Cu 5.05 7.07 15.03", "Cu 6.33 4.79 15.37", "Cu 5.07 2.57 15.67", "Cu 1.26 0.65 16.86", "Cu 5.07 6.01 17.38", "Cu 1.27 3.79 17.80", "Cu 5.07 1.77 18.74", "Cu 6.33 7.21 19.32", "Cu 5.07 5.07 19.87", "Cu 1.27 2.98 20.58", "Cu 5.07 0.82 21.20", "Cu 6.33 6.34 21.92", "Cu 5.07 4.20 22.46", "Cu 1.26 2.03 23.04", "Cu 5.07 0.02 24.01", "Cu 6.34 5.39 24.40", "Cu 5.07 3.14 24.93", "Cu 1.27 1.24 26.15", "Cu 5.07 6.64 26.29", "Cu 6.33 4.34 26.74", "Cu 2.54 0.80 0.59", "Cu 3.81 2.81 1.55", "Cu 3.81 7.10 2.78", "Cu 2.54 1.58 3.41", "Cu 3.81 3.69 4.15", "Cu 2.55 5.86 4.79", "Cu 3.82 0.38 5.33", "Cu 2.55 2.49 6.01", "Cu 3.81 4.62 6.66", "Cu 2.55 6.76 7.28", "Cu 3.81 1.29 7.92", "Cu 2.54 3.39 8.60", "Cu 3.81 5.52 9.21", "Cu 2.55 7.68 9.78", "Cu 3.82 2.19 10.52", "Cu 2.55 4.28 11.14", "Cu 3.82 6.48 11.64", "Cu 2.55 0.97 12.38", "Cu 3.81 2.98 13.34", "Cu 2.54 7.06 15.05", "Cu 3.79 4.76 15.50", "Cu 2.53 2.55 15.63", "Cu 3.80 0.66 16.88", "Cu 2.53 6.01 17.39", "Cu 3.80 3.79 17.89", "Cu 2.53 1.77 18.75", "Cu 3.80 7.21 19.33", "Cu 2.53 5.07 19.88", "Cu 3.80 2.98 20.58", "Cu 2.53 0.82 21.21", "Cu 3.80 6.34 21.93", "Cu 2.53 4.20 22.47", "Cu 3.81 2.03 23.04", "Cu 2.54 0.01 23.91", "Cu 3.80 5.39 24.41", "Cu 2.54 3.13 24.90", "Cu 3.81 1.25 26.17", "Cu 2.54 6.61 26.43", "Cu 3.82 4.32 26.75", "Sb 6.36 6.08 12.83", "Sb 2.54 5.29 1.09"]}, "run_times": ["r²SCAN stresses of the perfect crystal, for its lattice, in VASP (1 atoms): 138 s on 16 vCPUs (AMD EPYC).", "PBEsol stresses of the perfect crystal, for its lattice, in VASP (1 atoms): 50 s on 16 vCPUs (AMD EPYC).", "RPBE stresses of the perfect crystal, for its lattice, in VASP (1 atoms): 86 s on 16 vCPUs (AMD EPYC).", "r²SCAN relaxation in VASP, 19 runs (80 atoms): 4,489 to 29,642 s each on 32 vCPUs (AMD EPYC, Intel Xeon).", "PBEsol relaxation in VASP, 21 runs (80 atoms): 1,415 to 15,796 s each on 32 vCPUs (AMD EPYC, Intel Xeon).", "RPBE relaxation in VASP, 20 runs (80 atoms): 1,489 to 20,824 s each on 32 vCPUs (AMD EPYC, Intel Xeon)."]}